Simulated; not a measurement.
{"material": "amorphous Si₆₆Y₂₆Al₈ oxide", "family": "silicate, aluminate and oxynitride glasses", "design": {"Al": 8, "Mg": 0, "Sr": 0, "La": 0, "Y": 26, "Sc": 0, "Ta": 0, "Ti": 0, "nitrogen": 0}, "nominal_atomic_percent": {"Si": 23.32, "Y": 9.19, "Al": 2.83, "O": 64.66}, "method": "One small cell of this glass, which a learned potential quenched from the melt. r²SCAN in the DFT code relaxed the atoms without spin, in a cell whose volume the potential had set, and HSE06 was run on the result. A gap lies between a cell's highest filled and lowest empty levels at Γ, so tail and defect states count. The formation energy is from the elements' crystals and O₂ and N₂ molecules, with no correction. The quench is many orders of magnitude faster than any real melt's, and the glass has no hydrogen or pores, so a deposited film may be denser or lighter. This composition may crystallise or unmix when it is really melted.", "check_against_measurements": "None of these values has been checked against measurements.", "atoms_in_the_cell": {"Al": 2, "O": 53, "Si": 19, "Y": 8}, "shows_crystalline_order": false, "formation_energy_ev_per_atom": -3.145, "r2scan_gap_ev": 4.834, "hse06_gap_ev": 5.938, "relaxation": {"converged": true, "steps": 8, "energy_change_ev": -0.103, "largest_force_left_ev_per_angstrom": 0.039}, "structure_from_the_learned_potential": {"cubic_cell_side_angstrom": 10.517, "positions_angstrom": {"Al": [[5.253, 9.09, 2.41], [0.857, 10.31, 1.675]], "O": [[6.459, 4.311, 7.757], [0.539, 1.274, 0.735], [5.339, 0.632, 7.677], [8.906, 0.342, 4.27], [4.179, 9.83, 3.541], [4.732, 3.029, 9.285], [6.305, 6.71, 4.797], [3.929, 5.574, 4.257], [8.228, 8.349, 10.316], [9.679, 9.717, 2.249], [7.453, 3.222, 9.909], [1.403, 2.765, 3.571], [1.627, 10.197, 7.789], [1.477, 2.533, 8.767], [6.45, 9.242, 5.915], [9.754, 6.925, 8.834], [10.135, 0.782, 6.551], [9.784, 10.208, 9.082], [5.273, 7.352, 2.561], [4.73, 9.489, 0.778], [0.095, 6.389, 6.418], [7.664, 5.723, 9.785], [7.567, 1.165, 6.332], [6.066, 4.849, 2.731], [10.073, 4.714, 3.304], [2.249, 8.753, 5.093], [2.563, 6.417, 7.327], [10.043, 8.829, 6.865], [1.231, 4.293, 5.537], [3.884, 3.5, 6.858], [3.523, 0.242, 9.641], [9.551, 2.798, 5.059], [7.404, 9.723, 8.218], [3.42, 7.946, 9.495], [8.313, 8.434, 4.226], [5.277, 2.688, 4.036], [9.484, 6.44, 1.151], [0.383, 7.166, 3.51], [10.24, 3.525, 10.424], [5.524, 2.676, 1.355], [9.127, 4.299, 7.922], [7.69, 0.473, 10.504], [1.951, 9.311, 0.757], [1.522, 10.367, 3.334], [1.385, 5.679, 1.689], [6.86, 9.868, 2.549], [2.249, 3.371, 0.631], [7.727, 2.702, 2.659], [3.006, 0.891, 5.358], [2.016, 5.587, 9.641], [8.065, 7.228, 6.621], [4.513, 5.533, 8.757], [3.865, 5.43, 0.968]], "Si": [[9.573, 7.279, 7.222], [8.825, 6.847, 10.215], [8.275, 9.803, 9.573], [8.982, 1.367, 5.554], [1.048, 2.591, 10.355], [2.846, 10.123, 4.349], [7.222, 7.895, 5.39], [5.328, 6.122, 3.583], [3.16, 6.5, 8.806], [3.326, 9.334, 10.424], [8.302, 9.768, 3.16], [2.382, 4.994, 0.659], [6.625, 10.489, 6.998], [6.187, 3.122, 2.813], [0.28, 3.613, 4.323], [0.076, 10.184, 7.671], [7.781, 4.325, 8.745], [10.517, 6.025, 2.405], [4.859, 4.048, 8.023]], "Y": [[8.796, 2.229, 0.877], [2.097, 6.499, 5.219], [0.689, 4.597, 7.806], [3.12, 1.203, 7.702], [5.499, 1.135, 10.203], [3.3, 3.075, 4.682], [0.109, 9.043, 4.535], [5.659, 4.65, 0.332]]}}, "structure_relaxed_by_dft": {"cubic_cell_side_angstrom": 10.517, "positions_angstrom": {"Al": [[5.241, 9.084, 2.417], [0.838, 10.327, 1.678]], "O": [[6.44, 4.334, 7.756], [0.494, 1.273, 0.712], [5.353, 0.637, 7.663], [8.899, 0.317, 4.288], [4.146, 9.828, 3.527], [4.729, 3.055, 9.311], [6.279, 6.715, 4.842], [3.941, 5.55, 4.272], [8.243, 8.373, 10.325], [9.674, 9.679, 2.276], [7.451, 3.268, 9.894], [1.42, 2.814, 3.55], [1.633, 10.157, 7.798], [1.48, 2.486, 8.739], [6.471, 9.261, 5.888], [9.773, 6.937, 8.833], [10.16, 0.781, 6.545], [9.784, 10.22, 9.074], [5.262, 7.349, 2.587], [4.724, 9.489, 0.78], [0.088, 6.392, 6.41], [7.67, 5.76, 9.766], [7.588, 1.177, 6.348], [6.086, 4.859, 2.749], [10.052, 4.726, 3.326], [2.234, 8.764, 5.099], [2.556, 6.424, 7.352], [10.05, 8.83, 6.852], [1.244, 4.295, 5.544], [3.871, 3.503, 6.884], [3.514, 0.242, 9.638], [9.571, 2.778, 5.048], [7.416, 9.707, 8.2], [3.391, 7.942, 9.52], [8.314, 8.393, 4.216], [5.299, 2.669, 4.026], [9.484, 6.442, 1.141], [0.427, 7.144, 3.485], [10.267, 3.545, 10.352], [5.563, 2.696, 1.361], [9.096, 4.327, 7.882], [7.671, 0.483, 10.476], [1.955, 9.337, 0.78], [1.493, 10.38, 3.346], [1.359, 5.597, 1.677], [6.849, 9.859, 2.569], [2.258, 3.308, 0.6], [7.771, 2.747, 2.655], [2.988, 0.897, 5.36], [2.024, 5.545, 9.642], [8.066, 7.239, 6.648], [4.511, 5.549, 8.781], [3.839, 5.386, 1.004]], "Si": [[9.585, 7.285, 7.219], [8.832, 6.863, 10.205], [8.274, 9.82, 9.557], [8.995, 1.359, 5.558], [1.039, 2.569, 10.32], [2.829, 10.134, 4.349], [7.228, 7.887, 5.408], [5.335, 6.111, 3.606], [3.149, 6.496, 8.83], [3.317, 9.343, 10.434], [8.288, 9.745, 3.182], [2.374, 4.924, 0.655], [6.642, 10.493, 6.988], [6.221, 3.129, 2.828], [0.288, 3.625, 4.325], [0.082, 10.178, 7.662], [7.766, 4.355, 8.722], [10.513, 6.003, 2.402], [4.848, 4.059, 8.038]], "Y": [[8.779, 2.281, 0.829], [2.139, 6.507, 5.252], [0.676, 4.579, 7.824], [3.113, 1.18, 7.679], [5.473, 1.161, 10.208], [3.326, 3.096, 4.68], [0.117, 9.015, 4.497], [5.654, 4.674, 0.361]]}}, "run_times": ["a learned potential's quench at 7 K/ps in LAMMPS, 4 melts to a run, 4 runs (399 atoms): 3,079 to 3,616 s each on 4 vCPUs (AMD EPYC, Intel Xeon).", "a learned potential's quench of 6 small cells in LAMMPS (82 atoms): 242 s on 4 vCPUs (AMD EPYC).", "r²SCAN relaxation, 6 runs (82 atoms): 19 to 42 s each on 16 vCPUs (AMD EPYC, Intel Xeon).", "r²SCAN single point, 6 runs (82 atoms): 6 to 17 s each on 16 vCPUs (AMD EPYC, Intel Xeon).", "HSE06 single point, 6 runs (82 atoms): 12 to 31 s each on 16 vCPUs (AMD EPYC, Intel Xeon)."]}